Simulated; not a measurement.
{"film": "amorphous In–Ga–Zn oxide (In:Ga:Zn = 3:1:2)", "defect": "an oxygen vacancy", "series": "Oxygen vacancies in amorphous In–Ga–Zn oxide (In:Ga:Zn = 3:1:2), from site to site", "method": "Plane-wave PAW DFT in our DFT code, at the one k-point (¼, ¼, ¼) and at the film's own fixed lattice. r²SCAN found the structures, with the middle of a smooth cutoff at 330 eV in the searches and then at 540 eV. HSE06, DD-PBE0 and HISS are single points at those structures, at 510 eV. DD-PBE0 has 1/ε∞ = 0.26 of exact exchange, by the film's calculated ε∞, and HISS is a double range-separated hybrid. An even number of electrons was relaxed without spin, and then tested for a lower magnetic state in r²SCAN, but in the hybrids only at saddles with a narrow gap. \"HSE06, relaxed\" is no single point, but has each structure converged again in HSE06. At each charge DFT relaxed starting structures about the site, and for a full shell that stayed there a learned potential proposed more. The lowest form at the site was taken, which needn't be the lowest in the cell. Where hops were searched, it then settled, step by step, into any lower minimum that it reaches with its electrons kept, either over less than 0.2 eV or, if that minimum is no hop away, by a way no higher than its lowest hop. Values are for the settled form unless they say otherwise. A vacancy lies at that O site of the perfect film which is left over when all O are matched to those by the least movement, so it can move while trapped electrons stay on some of the same metals. An ionised one often settles at another site, and its main level then includes that move. Annealing, which wasn't done, would let an ionised one find lower sites and the glass close up further about it, and so raise its levels. A hop moves an O or H by over 1.5 Å to another site, or changes what an H is bonded to. It keeps any trapped electrons at every minimum and saddle on its way, and in r²SCAN has a barrier back of at least 0.15 eV. Its barrier is r²SCAN's highest saddle over the start, with no zero-point energy or correction for images. Where it has several, those within 0.1 eV of that one were tested too, and some lower ones, as where its prefactor is large. Its rate adds the waiting time over any of them that lengthens the wait by a quarter or more in some method. An untested one may still be the slowest. A rate is along that one way, and counts no time in any minimum but the start. A hop's end may fall further. A single hop may be undone, so these aren't the activation energies of diffusion. Climbing-image nudged elastic bands (NEBs) ran towards the likeliest neighbouring minima. A saddle was sought at each hump, and any that converged was relaxed down both sides, until saddles, or NEBs with no hump, joined the two ends, or a few rounds had run. The lowest hops found are given, with each sort of end in turn. Rates are from harmonic transition-state theory with quantum modes and no thermal expansion, times Skodje and Truhlar's tunnelling factor for a parabolic barrier. A prefactor is one saddle's rate divided by exp(−barrier/kT), so it includes the zero-point energy, which the barrier leaves out. Every method's rate has r²SCAN's prefactor, in which any other mode within 15 cm⁻¹ of zero counts as 15. The modes are the whole cell's, at the lower cutoff. Structures and charges are r²SCAN's. In, Ga and Zn count as bonded to O within 2.65, 2.35 and 2.5 Å, and to H within 2.45, 2.2 and 2.25. A bond to O is broken or made if it passes that by 0.15 Å on both sides. Coordinates are in Å from the O, the vacant site, the H or the middle of two H.", "film's_making": "The film is modelled by 7 cubic, periodic and stoichiometric cells of 168 atoms, with no surface and no hydrogen of their own. A learned potential cooled each from a melt, at 10 K/ps from 1,900 to 700 K, at no pressure. 1 more of this film's cells was dropped for beginning to crystallise. r²SCAN relaxed the cells to zero pressure, though a cube keeps a shear stress of about 1 GPa, and aged them: it put a vacancy (neutral, and +2) or a proton at each O, or a hydride beside each metal atom, relaxed, undid that and relaxed again, and kept any form that was over 0.04 eV lower with no O–O or metal–metal bond. A wider search can still find lower ones. A sputtered or ALD film isn't made so, and its structure may differ.", "known_errors": "At 34 sites r²SCAN's search was repeated with twice the effort and another seed. Of their 50 lowest barriers, 37 stayed within 0.05 eV. The rest moved by a median of 24%, and three several-fold, mostly as the defect began in another form. At the full cutoff and with opposite finite differences, 12 hops' r²SCAN prefactors moved by 0.08 of a decade (root mean square; 20%), but the harmonic approximation itself wasn't tested. Converged again in cells eight times as large, in r²SCAN at the lower cutoff, 61 barriers moved by 0.10 eV (root mean square; 12% of their mean), and most where the defect rearranges the film widely. Nine more had saddles whose filled level lay over r²SCAN's conduction edge or within 0.3 eV of it, and at least four of those ionised. Even with their electrons kept at the defect, the nine fell by 25% on average (17% in HSE06 at those structures), and two by over 75%. At the same structures, 31 r²SCAN barriers differed in VASP by 0.05 eV (root mean square; 6%). Against the RPA at the same structures, 36 barriers of defects with H were on average 12% lower in r²SCAN, and 7 to 8% in HSE06 and DD-PBE0, while HISS's scattered by 12%. For 24 of bare vacancies, the root mean square difference was 5% in HSE06 and DD-PBE0, 10% in r²SCAN and 14% in HISS. ", "lab_check": "We found no measured barrier or rate that is known to be this defect's, so these values are unchecked. Models of films' anneals and transistors' drift that were built on like calculations have missed their tests against measurements.", "cell": {"atoms": "In36 Ga12 Zn24 O96", "side_Å": 12.86, "film's_density_g/cm³": 6.19}, "site": "cell 6, site 94 (In2GaZn), an O that was chosen at random, apart from its cell's others", "charges": [{"charge": "+2", "start": {"vacant_O_site_in_the_perfect_film": {"its_metals_(and_how_many_O_each_has)": "Ga at 1.98 Å (5 O), Zn at 1.99 Å (4 O), In at 2.16 Å (6 O), In at 2.26 Å (7 O)", "Bader_charge_e": -1.3, "electron's_potential_energy_over_the_mean_at_O_eV": 0.18}}, "search": "12 relaxations at neighbouring places, 18 NEBs and 20 saddles", "hops": [{"hop": "the vacancy moves", "saddles_on_the_way": 2, "film's_change": {"furthest_move": "O by 3.52 Å", "move_over_0.5_Å": "3 O and 2 Zn", "bonds_broken": "3 In–O, 2 Ga–O and 4 Zn–O", "bonds_made": "3 In–O, 1 Ga–O and 3 Zn–O"}, "saddle": {"its_unstable_mode_moves_most": "O", "moving_O's_metals": "Ga at 1.85 Å (4 O), In at 2.11 Å (5 O), In at 2.13 Å (5 O)", "atoms_within_3.5_Å_of_the_moving_O_xyz": "O 0.00 0.00 0.00; Ga -0.55 -0.56 -1.67; In -1.72 0.71 0.99; In 1.47 0.10 1.54; O -0.35 0.65 2.62; O -1.22 0.99 -2.37; O 0.85 -1.19 -2.60; O 3.02 -0.42 0.12; O -2.36 -1.19 1.58; O -1.83 -1.91 -1.64; Zn 0.15 2.34 -2.06; Zn 2.51 -1.00 -1.69; In -1.36 -2.88 1.00; O -3.31 0.70 -0.46; O 1.89 2.07 2.09", "imaginary_wavenumber_cm⁻¹": 27}, "end": {"metals_about_the_emptied_site": "In2GaZn"}, "end_over_the_start_eV": {"r²SCAN": 0.14, "HSE06": 0.17, "DD-PBE0": 0.17, "HISS": 0.13, "HSE06, relaxed": 0.17}, "barrier_eV": {"r²SCAN": 0.46, "HSE06": 0.43, "DD-PBE0": 0.43, "HISS": 0.37}, "barrier's_range_across_methods": {"eV": 0.09, "percent_of_their_mean": 22}, "zero-point_change_eV": 0.01, "rates": {"100 °C": {"prefactor_THz": 2.9, "log10_of_the_rate_per_second": {"r²SCAN": 6.2, "HSE06": 6.6, "DD-PBE0": 6.7, "HISS": 7.5}, "range_in_decades": 1.3}, "250 °C": {"prefactor_THz": 3.2, "log10_of_the_rate_per_second": {"r²SCAN": 8.0, "HSE06": 8.3, "DD-PBE0": 8.4, "HISS": 9.0}, "range_in_decades": 0.9}, "400 °C": {"prefactor_THz": 3.4, "log10_of_the_rate_per_second": {"r²SCAN": 9.1, "HSE06": 9.3, "DD-PBE0": 9.3, "HISS": 9.8}, "range_in_decades": 0.7}}, "notes": ["At the saddle, a run in relaxed HSE06 failed."]}, {"hop": "the vacancy moves", "saddles_on_the_way": 1, "at_the_highest": "a rearrangement on the way", "film's_change": {"furthest_move": "O by 1.77 Å", "move_over_0.5_Å": "3 O and 2 Zn", "bonds_broken": "3 In–O, 1 Ga–O and 3 Zn–O", "bonds_made": "2 In–O, 1 Ga–O and 3 Zn–O"}, "saddle": {"its_unstable_mode_moves_most": "O", "moving_O's_metals": "Ga at 1.90 Å (5 O), In at 2.06 Å (5 O), In at 2.10 Å (5 O)", "atoms_within_3.5_Å_of_the_moving_O_xyz": "O 0.00 0.00 0.00; Ga 1.44 -1.04 0.66; In -1.58 -1.31 -0.07; In -0.92 1.85 -0.38; O 0.25 -2.60 0.43; O 1.98 0.77 1.70; O -2.62 0.65 -0.95; O -1.47 2.03 1.57; In 0.25 0.66 2.88; O 2.74 -1.14 -0.59; Zn 2.37 1.94 0.30; O 0.83 3.15 -0.19; O -0.53 -1.25 2.98; O -0.66 2.21 -2.45", "imaginary_wavenumber_cm⁻¹": 67}, "end": {"metals_about_the_emptied_site": "In4Zn"}, "end_over_the_start_eV": {"r²SCAN": 0.43, "HSE06": 0.37, "DD-PBE0": 0.37, "HISS": 0.36, "HSE06, relaxed": 0.36}, "barrier_eV": {"r²SCAN": 0.6, "HSE06": 0.53, "DD-PBE0": 0.53, "HISS": 0.49, "HSE06, relaxed": 0.53}, "barrier's_range_across_methods": {"eV": 0.12, "percent_of_their_mean": 21}, "zero-point_change_eV": -0.01, "rates": {"100 °C": {"prefactor_THz": 16.0, "log10_of_the_rate_per_second": {"r²SCAN": 5.1, "HSE06": 6.0, "DD-PBE0": 6.0, "HISS": 6.6, "HSE06, relaxed": 6.1}, "range_in_decades": 1.6}, "250 °C": {"prefactor_THz": 17.0, "log10_of_the_rate_per_second": {"r²SCAN": 7.4, "HSE06": 8.1, "DD-PBE0": 8.1, "HISS": 8.5, "HSE06, relaxed": 8.1}, "range_in_decades": 1.1}, "400 °C": {"prefactor_THz": 18.0, "log10_of_the_rate_per_second": {"r²SCAN": 8.7, "HSE06": 9.3, "DD-PBE0": 9.3, "HISS": 9.6, "HSE06, relaxed": 9.3}, "range_in_decades": 0.9}}}, {"hop": "the vacancy moves", "saddles_on_the_way": 3, "film's_change": {"furthest_move": "O by 2.77 Å", "move_over_0.5_Å": "4 O, 2 Zn and 1 Ga", "bonds_broken": "1 In–O, 3 Ga–O and 3 Zn–O", "bonds_made": "4 In–O, 3 Ga–O and 4 Zn–O"}, "saddle": {"its_unstable_mode_moves_most": "O", "moving_O's_metals": "Zn at 1.96 Å (5 O), In at 2.03 Å (4 O), In at 2.40 Å (6 O)", "atoms_within_3.5_Å_of_the_moving_O_xyz": "O 0.00 0.00 0.00; Zn 0.28 0.24 -1.93; In -1.59 0.29 1.23; Ga 1.67 0.26 1.68; In 0.71 -2.29 0.09; O 0.84 -1.37 2.00; O 1.42 -1.41 -1.71; O 1.24 2.13 1.89; O -2.33 2.14 0.29; Zn 2.94 -0.15 -1.21; O 3.12 0.23 0.62; O -0.92 1.52 -2.71; O -1.13 -3.14 0.53; O -1.18 1.68 2.75; In -0.54 3.26 1.11; O 2.20 1.27 -2.38", "imaginary_wavenumber_cm⁻¹": 77}, "end": {"metals_about_the_emptied_site": "InGaZn2"}, "end_over_the_start_eV": {"r²SCAN": 0.67, "HSE06": 0.78, "DD-PBE0": 0.78, "HISS": 0.89, "HSE06, relaxed": 0.78}, "barrier_eV": {"r²SCAN": 0.89, "HSE06": 0.97, "DD-PBE0": 0.97, "HISS": 1.07, "HSE06, relaxed": 0.97}, "barrier's_range_across_methods": {"eV": 0.18, "percent_of_their_mean": 18}, "zero-point_change_eV": -0.03, "rates": {"100 °C": {"prefactor_THz": 6.1, "log10_of_the_rate_per_second": {"r²SCAN": 0.8, "HSE06": -0.2, "DD-PBE0": -0.3, "HISS": -1.6, "HSE06, relaxed": -0.4}, "range_in_decades": 2.4}, "250 °C": {"prefactor_THz": 5.7, "log10_of_the_rate_per_second": {"r²SCAN": 4.2, "HSE06": 3.5, "DD-PBE0": 3.4, "HISS": 2.5, "HSE06, relaxed": 3.4}, "range_in_decades": 1.7}, "400 °C": {"prefactor_THz": 5.5, "log10_of_the_rate_per_second": {"r²SCAN": 6.1, "HSE06": 5.5, "DD-PBE0": 5.5, "HISS": 4.7, "HSE06, relaxed": 5.4}, "range_in_decades": 1.3}}}]}], "note_on_the_runs": "A run of rough relaxations has up to four, with the time of all and the steps of the longest.", "run_times": ["rough r²SCAN relaxations of a search, in our DFT code, 3 runs (167 atoms): 275 to 328 s each on 8 vCPUs (AMD EPYC).", "rough r²SCAN bands, with their saddles and descents, in our DFT code, 18 runs (167 atoms): 137 to 1,467 s each on 8 vCPUs (AMD EPYC, Intel Xeon).", "r²SCAN saddle search and single point, in our DFT code, 3 runs (167 atoms): 264 to 412 s each on 8 vCPUs (AMD EPYC, Intel Xeon).", "single points in HSE06, DD-PBE0, HISS, with the search for lower states, in our DFT code, 2 runs (167 atoms): 41 to 44 s each on one H100.", "r²SCAN relaxation and single point, in our DFT code, 3 runs (167 atoms): 166 to 247 s each on 8 vCPUs (AMD EPYC).", "single points in HSE06, DD-PBE0, HISS, with the search for lower states, in our DFT code, 4 runs (167 atoms): 37 to 48 s each on one H200.", "HSE06 relaxation and single point, in our DFT code, 3 runs (167 atoms): 21 to 29 s each on one H200.", "the whole cell's rough r²SCAN force constants, by finite differences, in our DFT code, 4 runs (167 atoms): 170 to 195 s each on one H200.", "HSE06 saddle search and single point, in our DFT code, 2 runs (167 atoms): 31 to 32 s each on one H200."]}